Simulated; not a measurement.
{"reaction": "Rh(MeCp)(chd) + Br → Rh(cyclo[CH2CHCHCHCHCH])(MeCp) + HBr", "what": "Abstraction in the gas: Br takes H from C.", "abbreviations": {"MeCp": "methylcyclopentadienyl, C6H7", "chd": "1,3-cyclohexadiene, C6H8"}, "about": "One reaction of two uncharged molecules in the gas. The first is a precursor for atomic layer or chemical vapour deposition, a fragment of one or the product of its earlier exchanges, and the other a co-reactant, etchant, by-product or radical that it may meet. Such reactions run where doses overlap, and are only analogues of those on a surface. The reaction was listed by rule, so the same pair may react faster in another way, and its molecules may never have been made. Each is taken as a monomer, though some, such as BH3 and many of Al's, dimerise. Formulas show which atoms are joined, and no multiple bonds.", "method": {"program": "PySCF 2.15.1, in Gaussian basis sets with density fitting. Elements beyond Kr have scalar-relativistic core potentials, and lighter ones no relativity.", "search": "The learned potential OrbMol-v2 searched each molecule's shapes, conformers and spins. It sought the path from random guesses with the bonds half made, and by drawing the free molecules together, and followed each saddle down on both sides. Isomers of one complex are taken to interconvert freely.", "structures": "The lowest few forms of each molecule and the lowest path's saddles were relaxed in ωB97X-D3(BJ), in def2-TZVP with def2-SVP on C and H. So were that path's intermediates, and the reactants' complex and the deepest one where the potential binds them by over 34 kJ/mol, in one whole spin. That functional also gave the harmonic vibrations (by finite differences), the dipoles, the Mayer bond orders and the Hirshfeld charges, whose free atoms are spherical, spin-restricted Hartree–Fock ones.", "energies": "Single points on those structures in def2-TZVPD, with no counterpoise correction. ωB97M-V is the main method, and each molecule has the spin that is lowest in it. Open shells are unrestricted, and so is a singlet saddle, pair's complex or molecule with a partly filled d shell, where ωB97X-D3(BJ) finds that lower. Those states were tested for stability only in that functional, from which the others start. The d⁰ molecules of Cr, Ru and Os were tested too, unless a doubt says otherwise, but are taken as open shells only where all four functionals prefer that by 8 kJ/mol or more, since exact exchange favours it. Other singlet molecules are restricted and untested. r²SCAN has no exact exchange, and usually puts barriers too low. Spin–orbit coupling is left out, but for the levels of free O, OH and halogen atoms, which are from separate first-order PBE0 runs in our DFT code.", "thermal_terms": "Ideal gases at 1 bar, of rigid rotors with unscaled harmonic vibrations, each in one conformer. The entropy of modes under about 100 cm⁻¹ is damped by Grimme's formula. All the methods share these terms.", "rates": "Transition-state theory from the free reactants over each saddle, with Eckart's tunnelling. That is in series with their meeting, as hard spheres 5 Å across, and with the products' parting, by detailed balance with such a meeting (or for a single product, with its falling apart at kT/h). They're forward rates, in the limit of high pressure, with any complex in a steady state. An error of 10 kJ/mol changes one eightfold at 300 °C. The shared entropies' error can be tenfold too, and isn't in the spread."}, "known_errors": ["Against measurements on small molecules, ωB97M-V missed three of our five marks. Its reaction enthalpies are off by 7 kJ/mol on average (8%) in 27 cases with no transition metal, which passed, and by 20 (24%) in 14 with one, which missed. Its 16 rates of abstraction are off threefold on average, which passed. Its 12 other rates are off twentyfold, and their changes between like cases by 106%, which missed. The worst are its only two of transition metals: Ti(NMe2)4 with NH3 is ten million times too slow, for no known reason, and Fe(CO)4 with H2, which changes spin, 20,000 times too fast. Its 20 activation energies are off by 7 kJ/mol (42%), which missed. In that order CCSD(T), which lacks that Ti case, is off by 6%, 16%, elevenfold, eightfold and 21%. Four more cases have no calculated rate. Nearly all the rates are of silanes and germanes, and none is of Mo, W, Ru, Rh or Ir, nor of an exchange between centres, a silylation, an addition to an oxo or a transfer of O.", "In 47 random cases with a rate, most of them small, a separate search from other random starts gave one over ten times higher in 1 (2%), by 300,000 times, and over ten times lower in 2.", "DFT refines only the potential's lowest saddle for a stage, unless that fails. "], "molecules": {"Rh(MeCp)(chd)": {"spin": "singlet", "reacting_bonds": ["C–H 1.11 Å, order 0.94"], "charges_e": ["Rh +0.33", "C -0.08"], "dipole_D": 0.48, "symmetry_number": 1}, "Br": {"spin": "doublet", "dipole_D": 0.0, "symmetry_number": 1}, "Rh(cyclo[CH2CHCHCHCHCH])(MeCp)": {"spin": "doublet", "charges_e": ["Rh +0.30"], "dipole_D": 0.51, "symmetry_number": 1}, "HBr": {"spin": "singlet", "reacting_bonds": ["Br–H 1.42 Å, order 0.99"], "charges_e": ["Br -0.10"], "dipole_D": 0.95, "symmetry_number": 1}}, "reaction_enthalpy_at_298_K_kJ_mol": {"ωB97M-V": -19.9, "PW6B95-D3(BJ)": -28.2, "PBE0-D3(BJ)": -22.0, "r²SCAN-D4": -30.6, "range": "10.7 kJ/mol, 43% of their mean size", "signs": "agree"}, "of_which_zero_point_kJ_mol": -19.5, "reaction_entropy_at_298_K_J_mol_K": 38.2, "ωB97M-V_reaction_free_energy_at_1_bar_kJ_mol": {"100 °C": -34.1, "200 °C": -38.0, "300 °C": -42.0, "400 °C": -45.9}, "paths": [{"whole_spin": "doublet", "tries": 208, "path": "The lowest found. A lower one may exist.", "stages": [{"saddle_between": "the reactants' complex and the products' complex, by descents on the potential, whose saddle is like this one", "imaginary_mode_cm-1": "805i", "enthalpy_over_the_free_reactants_at_298_K_kJ_mol": {"ωB97M-V": -9.2, "PW6B95-D3(BJ)": -32.4, "PBE0-D3(BJ)": -41.9, "r²SCAN-D4": -58.5, "range": "49.3 kJ/mol, 139% of their mean size", "signs": "agree"}, "of_which_zero_point_kJ_mol": -19.3, "entropy_at_298_K_J_mol_K": -123.1, "parting": ["C–H 1.44 Å, order 0.39"], "forming": ["Br–H 1.63 Å, order 0.60"], "charge_on_the_first_reactants_atoms_e": 0.25, "spin_on_them": 0.74, "structure_Å": "Rh 0.00 0.00 0.00; C 1.14 2.32 2.16; H 1.60 2.45 3.16; H 1.79 2.83 1.43; H 0.17 2.84 2.17; C 0.98 0.87 1.83; C 1.92 0.04 1.15; H 2.88 0.36 0.75; C 1.39 -1.30 1.10; H 1.86 -2.16 0.64; C 0.13 -1.31 1.76; H -0.52 -2.18 1.88; C -0.14 0.04 2.17; H -1.04 0.38 2.70; C -0.03 0.94 -1.87; H 0.71 1.69 -2.15; C -1.21 1.27 -1.14; H -1.42 2.29 -0.82; C -1.98 0.12 -0.75; H -2.79 0.30 -0.03; C -2.22 -0.99 -1.77; H -2.91 -0.66 -2.57; H -2.71 -1.84 -1.27; C -0.89 -1.41 -2.33; H -0.53 -2.56 -1.54; H -0.87 -2.03 -3.24; C 0.19 -0.46 -2.15; H 1.17 -0.73 -2.56; Br -0.31 -3.98 -0.78"}], "lowest_complexes_found": [{"what": "the reactants' complex", "enthalpy_over_the_free_reactants_at_298_K_kJ_mol": {"ωB97M-V": -131.1, "PW6B95-D3(BJ)": -132.8, "PBE0-D3(BJ)": -135.4, "r²SCAN-D4": -142.9, "range": "11.8 kJ/mol, 9% of their mean size", "signs": "agree"}, "entropy_at_298_K_J_mol_K": -111.5, "parting": ["C–H 1.10 Å, order 0.91"], "forming": ["Br–H 2.70 Å, order 0.00"], "other_bonds_between_the_two": ["Rh–Br 2.44 Å, order 0.77"], "charge_on_the_first_reactants_atoms_e": 0.32, "spin_on_them": 0.95}]}], "rates": {"°C": [100, 200, 300, 400], "log10_rate_constant_cm3_per_molecule_and_s": {"ωB97M-V": [-11.6, -11.8, -11.8, -11.8], "PW6B95-D3(BJ)": [-9.6, -9.7, -9.9, -10.1], "PBE0-D3(BJ)": [-9.6, -9.5, -9.5, -9.7], "r²SCAN-D4": [-9.5, -9.5, -9.5, -9.4], "range": [2.1, 2.3, 2.3, 2.4]}, "ωB97M-V_log10_chance_per_collision": [-2.1, -2.3, -2.4, -2.4], "ωB97M-V_limited_at_300_°C_by": "a saddle", "ωB97M-V_tunnelling_factor_at_the_highest_saddle": [1.0, 1.0, 1.0, 1.0]}, "doubts": ["Some of these results are doubtful; see the notes after them."], "notes_on_the_results": {"doubts": ["Its highest saddle lies below the free reactants in electronic energy, where transition-state theory overstates the rate. No barrier was sought on the way into the complex before it."]}, "run_times": ["search over shapes, conformers and spins, with the learned potential OrbMol-v2, 2 runs (27 to 28 atoms): 153 to 198 s each on 16 vCPUs (AMD EPYC, Intel Xeon).", "ωB97X-D3(BJ) relaxations and vibrations, and single points in four functionals, in PySCF, 2 runs (27 to 28 atoms): 5,480 to 13,975 s each on 8 vCPUs (AMD EPYC).", "ωB97X-D3(BJ) relaxations and vibrations, and single points in four functionals, in PySCF, 2 runs (1 to 2 atoms): 7 to 10 s each on 4 vCPUs (AMD EPYC).", "search over shapes, conformers and spins, with the learned potential OrbMol-v2 (2 atoms): 14 s on 4 vCPUs (AMD EPYC).", "search for a reaction's path, with the learned potential OrbMol-v2, 2 runs (29 atoms): 818 to 1,522 s each on 16 vCPUs (AMD EPYC, Intel Xeon).", "ωB97X-D3(BJ) saddle search and vibrations, and single points in four functionals, in PySCF (29 atoms): 13,441 s on 16 vCPUs (AMD EPYC).", "ωB97X-D3(BJ) relaxation of a complex, its vibrations, and single points in four functionals, in PySCF (29 atoms): 8,096 s on 16 vCPUs (AMD EPYC)."]}